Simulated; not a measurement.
{"material": "P-3m1 Ta₂C(0001) on I-42d AgGaSe₂(103)", "family": "metals on semiconductors and insulators", "design": {"substrate": "AgGaSe2", "film": "Ta2C", "fit": 1}, "method": "One abrupt interface between two stoichiometric slabs in vacuum, at 0 K, with the film strained to the substrate. Each crystal was relaxed beforehand in r²SCAN+rVV10 in VASP. The learned potential PET-MAD ranked its faces and endings, and with D3 chose the arrangement, and but for a ferromagnet set the film's thinning and inner displacements and each slab's far face, which DFT holds as they are. r²SCAN+rVV10 in our DFT code (PAW, 480 eV, dipole correction) relaxed up to 6 Å on each side of the interface, and the same atoms of each slab alone, for up to three pairs of endings. The values are those of the pair with the highest work of separation less what its two cuts cost in the potential. Band edges are those of the unstrained bulk crystals in HSE06, plus any spin–orbit shift from r²SCAN in VASP, lined up by the atoms' potentials in each slab's middle, and followed to the interface along any field there.", "check_against_measurements": {"summary": "The barriers were compared with published measurements on 249 pairs, whatever face was measured and with a pair's two barriers related by its measured gap, and were 0.45 eV off for electrons and 0.53 for holes (root mean square), with the largest misses on wide gaps. Their differences between two substrates under one metal beat predicting none, though for electrons only narrowly without the gaps of over 5 eV, but those between two metals on one substrate didn't: they were 0.44 eV off against 0.38, though 70% of those measured at 0.2 eV or more had the right sign. The works were compared with those of 62 pairs, mostly from liquid drops on ceramics or glass and then raised by 28% (the median by which the solid metals' calculated surface energies exceed their liquids' measured surface tensions), and were 0.76 J/m² too high on average, most of all on nitrides, SiC and diamond, and their differences were worse than predicting none (1.04 against 0.54 J/m²). The dipole is unchecked. Where two metals' barriers were calculated to differ by 0.65 eV or more, the measured difference was typically a third of that, so a ranking of metals is the calculation's, and may not hold in real contacts. The 25 electron barriers that were calculated at 0.6 eV or less, with 1.5 eV or more for holes, were 0.5 eV too low on average. About a fifth of the library was added after this comparison: most of its magnets, ordered alloys and semimetals, every crystal of over 24 atoms, and those with Pr, Nd or a noble gas. Eleven electron barriers with those metals, seven of them Cr's, were then 0.77 eV off, or 0.43 without Cr on BN, which was 2.2 eV too low. Three more were stopped unfinished.", "properties": {"electron barrier": {"bar": "missed, with an error in a change of substrate of 0.63 eV, against a bar of 0.40 and 1.31 for predicting no change", "least_change_taken_as_resolved": "0.65 eV"}, "hole barrier": {"bar": "missed, with an error in a change of substrate of 0.80 eV, against a bar of 0.40 and 1.71 for predicting no change", "least_change_taken_as_resolved": "0.8 eV"}}, "failed": {"a barrier's change between two metals on one substrate": "an error of 0.44 eV, against a bar of 0.40 and 0.38 for predicting no change", "work of separation": "an error in a change of 1.04 J/m², against a bar of 0.45 and 0.54 for predicting no change"}}, "warnings": ["Nothing tests whether the two crystals would react, or whether this interface could be grown. Other faces, endings or oxygen contents can give very different values."], "caution": "Some of these results are doubtful; see the notes after them.", "substrate": {"formula": "AgGaSe2", "space_group": "I-42d", "lattice_lengths_A": [5.982, 5.982, 10.955], "face": "(103)", "cells_in_the_ending": 1, "outer_planes_before_relaxing": "Ag, Se at 0.4 Å, AgSe at 0.9 Å, Ga at 1.6 Å", "hse06_gap_eV": 1.39, "spin_orbit_coupling_included": true, "bare_ionisation_energy_eV": 6.05, "bare_electron_affinity_eV": 4.66}, "film": {"formula": "Ta2C", "space_group": "P-3m1", "lattice_lengths_A": [3.103, 3.103, 4.935], "face": "(0001)", "cells_in_the_ending": 1, "outer_planes_before_relaxing": "Ta, C at 1.3 Å, Ta at 2.5 Å", "bare_work_function_eV": 5.08}, "fit": "8 cells of Ta₂C(0001) on 1 of AgGaSe₂(103), with [11-20] along [010], in 62.9 Å² and 136 atoms; the film is strained by −2.2% and −3.6% in the plane and +2.2% along its normal", "values": {"electron_barrier_eV": 0.14, "hole_barrier_eV": 1.25, "work_of_separation_J_per_m2": 2.73, "shortest_distance_across_A": 2.5, "interface_dipole_eV": 0.28}, "standard_errors": {"work_of_separation_J_per_m2": 0.01, "electron_barrier_eV": 0.4, "hole_barrier_eV": 0.4, "interface_dipole_eV": 0.42, "shortest_distance_across_A": 0.01}, "definitions": {"electron_barrier_eV": "The substrate's conduction edge less the Fermi level.", "hole_barrier_eV": "The Fermi level less the substrate's valence edge.", "work_of_separation_J_per_m2": "The energy to part the interface into two relaxed slabs, with the film still strained.", "shortest_distance_across_A": "The shortest distance between an atom of the substrate and one of the film.", "interface_dipole_eV": "How far joining raises the film's levels against the substrate's, from where a common vacuum level puts them.", "standard_errors": "Rough allowances for tied endings, a field in a slab or charge in r²SCAN's bands. They aren't statistical, and leave out the method's own error."}, "search": ["the learned potential PET-MAD, with D3's dispersion, relaxed 32 placings of 2 pairs of endings, and has a work of separation of 2.89 J/m² for this one", "AgGaSe₂ ends, before relaxing and in one cell of its face, in Ag, Se at 0.4 Å, AgSe at 0.9 Å, Ga at 1.6 Å", "Ta₂C ends, before relaxing and in one cell of its face, in Ta, C at 1.3 Å, Ta at 2.5 Å"], "other_endings": ["in the same DFT with AgGaSe₂ ending in Se, Ga at 0.5 Å, Se at 0.9 Å, Ga at 1.3 Å, which ranks 0.02 J/m² behind: electron barrier 0.82 eV, hole barrier 0.57 eV, dipole −0.56 eV and work of separation 2.70 J/m²", "another pair of endings ties with the first, in this ranking or in the potential's alone, so its values could have come first"], "bonding": "shortest distance across 2.50 Å (Ta–Se, the film's atom first); contacts within 1.17 times their covalent radii and 0.7 Å of both atoms' shortest: Ta–Se 14.3 per nm² at 2.50–3.00 Å, Ta–Ga 6.4 per nm² at 2.65–3.37 Å, Ta–Ag 9.5 per nm² at 2.78–3.15 Å", "structure": {"cell_A": [[5.982, 0.0, 0.0], [-2.991, 10.512, 0.0], [0.0, 0.0, 51.84]], "symbols": "Se Ga Se Ga Se Ag Se Ag Se Ga Se Ga Se Ag Se Ag Se Ga Se Ga Se Ag Se Ag Se Ga Se Ga Se Ag Se Ag Se Ga Se Ga Se Ag Se Ag Se Ga Se Ga Se Ag Se Ag Se Ga Se Ga Se Ag Se Ag Se Ga Se Ga Se Ag Se Ag Ta C Ta Ta C Ta Ta C Ta Ta C Ta Ta C Ta Ta C Ta Ta C Ta Ta C Ta Ta C Ta Ta C Ta Ta C Ta Ta C Ta Ta C Ta Ta C Ta Ta C Ta Ta C Ta Ta C Ta Ta C Ta Ta C Ta Ta C Ta Ta C Ta Ta C Ta Ta C Ta Ta C Ta", "substrate_atoms": 64, "positions_from_the_learned_potential_A": [[1.32, 9.38, 6.59], [2.45, 7.96, 7.9], [1.68, 5.69, 7.65], [2.65, 3.96, 8.91], [1.5, 1.93, 8.72], [0.34, 10.36, 8.74], [-1.71, 8.42, 9.38], [0.05, 6.46, 9.62], [4.63, 4.23, 10.15], [0.02, 2.23, 10.58], [4.62, 0.32, 10.98], [3.01, 8.86, 11.37], [1.47, 7.04, 11.81], [2.98, 4.89, 12.11], [1.31, 2.89, 12.54], [2.99, 0.9, 12.93], [-1.5, 9.27, 13.22], [-0.0, 7.44, 13.71], [-1.31, 5.45, 14.1], [-0.0, 3.46, 14.49], [4.49, 1.62, 14.97], [2.99, 9.99, 15.26], [1.31, 8.0, 15.65], [2.99, 6.01, 16.04], [1.5, 3.86, 16.34], [2.99, 2.03, 16.82], [1.68, 0.04, 17.21], [-0.0, 8.56, 17.6], [-1.5, 6.73, 18.09], [-0.0, 4.58, 18.38], [4.3, 2.59, 18.77], [-0.0, 0.6, 19.16], [1.5, 8.97, 19.45], [2.99, 7.14, 19.94], [1.68, 5.15, 20.33], [2.99, 3.16, 20.72], [1.5, 1.32, 21.2], [-0.0, 9.69, 21.5], [-1.68, 7.7, 21.89], [-0.0, 5.71, 22.28], [4.49, 3.56, 22.57], [-0.0, 1.73, 23.06], [1.68, 10.25, 23.45], [2.99, 8.26, 23.84], [1.5, 6.43, 24.32], [2.99, 4.28, 24.62], [1.31, 2.29, 25.0], [2.99, 0.3, 25.39], [-1.5, 8.67, 25.69], [0.04, 6.84, 26.18], [-1.4, 4.95, 26.61], [-0.14, 2.91, 26.79], [4.51, 1.01, 27.49], [-2.56, 9.57, 27.95], [1.48, 7.67, 28.01], [3.26, 5.9, 28.71], [1.5, 3.56, 28.33], [3.13, 1.97, 29.21], [1.68, 0.47, 30.5], [1.65, 8.01, 30.44], [-1.14, 7.5, 30.57], [0.55, 4.88, 30.35], [3.67, 3.89, 30.63], [4.99, 0.17, 30.2], [2.0, 7.56, 45.25], [3.5, 8.44, 43.95], [3.5, 6.69, 42.65], [2.0, 7.58, 40.21], [3.5, 8.46, 38.92], [3.5, 6.71, 37.63], [1.99, 7.6, 35.18], [3.5, 8.48, 33.87], [3.47, 6.74, 32.62], [3.5, 4.93, 45.25], [-0.98, 5.81, 43.95], [-0.98, 4.06, 42.65], [3.5, 4.95, 40.21], [-0.99, 5.83, 38.92], [-0.99, 4.08, 37.63], [3.5, 4.97, 35.2], [-1.0, 5.86, 33.91], [-0.95, 4.09, 32.72], [-0.99, 7.56, 45.25], [0.51, 8.44, 43.95], [0.51, 6.69, 42.65], [-0.99, 7.58, 40.21], [0.51, 8.46, 38.92], [0.51, 6.71, 37.63], [-0.99, 7.6, 35.18], [0.49, 8.48, 33.88], [0.49, 6.71, 32.57], [0.51, 4.93, 45.25], [2.01, 5.81, 43.95], [2.01, 4.06, 42.65], [0.51, 4.95, 40.21], [2.0, 5.83, 38.92], [2.0, 4.08, 37.63], [0.51, 4.98, 35.21], [1.99, 5.84, 33.92], [2.03, 4.11, 32.67], [2.0, 2.3, 45.25], [3.5, 3.18, 43.95], [3.5, 1.43, 42.65], [2.0, 2.32, 40.21], [3.5, 3.2, 38.92], [3.5, 1.45, 37.63], [2.01, 2.33, 35.18], [3.51, 3.2, 33.91], [3.49, 1.49, 32.49], [5.0, 2.3, 45.25], [0.51, 3.18, 43.95], [0.51, 1.43, 42.65], [5.0, 2.32, 40.21], [0.51, 3.2, 38.92], [0.51, 1.45, 37.63], [4.99, 2.33, 35.19], [0.53, 3.2, 33.93], [0.5, 1.47, 32.61], [-2.48, 10.19, 45.25], [2.01, 0.55, 43.95], [-0.98, 9.32, 42.65], [-2.48, 10.21, 40.21], [2.0, 0.57, 38.92], [-0.99, 9.34, 37.63], [-2.48, 10.22, 35.16], [2.01, 0.61, 33.85], [-0.99, 9.34, 32.55], [0.51, 10.19, 45.25], [5.0, 0.55, 43.95], [2.01, 9.32, 42.65], [0.51, 10.21, 40.21], [4.99, 0.57, 38.92], [2.0, 9.34, 37.63], [0.49, 10.24, 35.15], [4.98, 0.62, 33.88], [1.97, 9.37, 32.66]], "relaxed_positions_A": [[1.32, 9.38, 6.59], [2.45, 7.96, 7.9], [1.68, 5.69, 7.65], [2.65, 3.96, 8.91], [1.5, 1.93, 8.72], [0.34, 10.36, 8.74], [-1.71, 8.42, 9.38], [0.05, 6.46, 9.62], [4.63, 4.23, 10.15], [0.02, 2.23, 10.58], [4.62, 0.32, 10.98], [3.01, 8.86, 11.37], [1.47, 7.04, 11.81], [2.98, 4.89, 12.11], [1.31, 2.89, 12.54], [2.99, 0.9, 12.93], [-1.5, 9.27, 13.22], [0.0, 7.44, 13.71], [-1.31, 5.45, 14.1], [0.0, 3.46, 14.49], [4.49, 1.62, 14.97], [2.99, 9.99, 15.26], [1.31, 8.0, 15.65], [2.99, 6.01, 16.04], [1.5, 3.86, 16.34], [2.99, 2.03, 16.82], [1.68, 0.04, 17.21], [0.0, 8.56, 17.6], [-1.5, 6.73, 18.09], [0.0, 4.58, 18.38], [4.3, 2.59, 18.77], [0.0, 0.6, 19.16], [1.5, 8.97, 19.45], [2.99, 7.14, 19.94], [1.68, 5.15, 20.33], [2.99, 3.16, 20.72], [1.5, 1.32, 21.2], [0.0, 9.69, 21.5], [-1.68, 7.7, 21.89], [0.0, 5.71, 22.28], [4.49, 3.56, 22.57], [0.0, 1.73, 23.06], [1.68, 10.25, 23.45], [2.99, 8.26, 23.84], [1.5, 6.43, 24.32], [2.99, 4.28, 24.62], [1.31, 2.29, 25.0], [2.99, 0.3, 25.39], [-1.5, 8.67, 25.69], [0.04, 6.84, 26.2], [-1.43, 4.97, 26.63], [-0.14, 2.94, 26.81], [4.52, 1.02, 27.46], [-2.56, 9.54, 27.98], [1.38, 7.76, 27.99], [3.16, 5.96, 28.73], [1.54, 3.59, 28.31], [3.11, 1.94, 29.22], [1.64, 0.48, 30.51], [1.57, 7.98, 30.47], [-1.17, 7.46, 30.6], [0.64, 4.9, 30.37], [3.69, 3.82, 30.68], [4.95, 0.16, 30.22], [2.01, 7.56, 45.29], [3.51, 8.44, 43.99], [3.51, 6.69, 42.69], [2.01, 7.58, 40.25], [3.5, 8.46, 38.96], [3.5, 6.71, 37.67], [2.0, 7.6, 35.2], [3.51, 8.47, 33.91], [3.5, 6.72, 32.68], [3.5, 4.93, 45.29], [-0.98, 5.81, 43.99], [-0.98, 4.06, 42.69], [3.5, 4.95, 40.25], [-0.98, 5.83, 38.96], [-0.98, 4.08, 37.67], [3.51, 4.97, 35.23], [-1.0, 5.85, 33.97], [-0.93, 4.09, 32.76], [-0.98, 7.56, 45.29], [0.52, 8.44, 43.99], [0.52, 6.69, 42.69], [-0.98, 7.58, 40.25], [0.51, 8.46, 38.96], [0.51, 6.71, 37.67], [-0.98, 7.6, 35.21], [0.51, 8.48, 33.92], [0.49, 6.71, 32.65], [0.51, 4.93, 45.29], [2.01, 5.81, 43.99], [2.01, 4.06, 42.69], [0.51, 4.95, 40.25], [2.01, 5.83, 38.96], [2.01, 4.08, 37.67], [0.52, 4.97, 35.23], [2.0, 5.85, 33.97], [2.02, 4.12, 32.71], [2.01, 2.3, 45.29], [3.51, 3.18, 43.99], [3.51, 1.43, 42.69], [2.01, 2.32, 40.25], [3.5, 3.2, 38.96], [3.5, 1.45, 37.67], [2.02, 2.32, 35.2], [3.51, 3.21, 33.94], [3.52, 1.47, 32.54], [5.0, 2.3, 45.29], [0.52, 3.18, 43.99], [0.52, 1.43, 42.69], [5.0, 2.32, 40.25], [0.51, 3.2, 38.96], [0.51, 1.45, 37.67], [5.0, 2.33, 35.21], [0.55, 3.19, 33.96], [0.5, 1.47, 32.64], [-2.48, 10.19, 45.29], [2.01, 0.55, 43.99], [-0.98, 9.32, 42.69], [-2.48, 10.21, 40.25], [2.01, 0.57, 38.96], [-0.98, 9.33, 37.67], [-2.48, 10.22, 35.19], [2.0, 0.61, 33.89], [-0.97, 9.35, 32.6], [0.51, 10.19, 45.29], [5.0, 0.55, 43.99], [2.01, 9.32, 42.69], [0.51, 10.21, 40.25], [5.0, 0.57, 38.96], [2.01, 9.33, 37.67], [0.5, 10.23, 35.18], [4.99, 0.6, 33.92], [1.99, 9.38, 32.68]], "largest_force_eV_per_A": 0.058}, "notes_on_the_results": {"known_limit": "The crystals have begun to react or mix, which the values include, where atoms have lost at least half of their shortest bonds to their own crystal and are bonded to the other: 1 Se of AgGaSe₂ (from Ag to Ta). Against measurements of liquid metals on crystals with a gap, this method's works of separation did worse than predicting no change. They are those of ideal, clean faces, and can be many times the measured ones, above all on diamond, SiC and nitrides. Where a line on other endings gives only their values, their warnings weren't printed. Such an ending may have a field, charge in its bands, next to no gap or rearranged atoms, as about half of those in a test of junctions did. Our DFT code often warns that a k-mesh, which is shifted off Γ, lacks the crystal's symmetry. For 107 bulk crystals with that warning, the HSE06 gaps were within 0.1 eV of VASP's. Its effect on the slabs is untested.", "warnings": ["The Fermi level has reached r²SCAN's own conduction band, whose carriers hold it back, so the barriers are less sure. The edges are read just behind the relaxed atoms.", "The interface has rearranged, moving an atom of Se in AgGaSe₂ by 2.0 Å. The work includes that, and another search could end elsewhere."]}, "run_times": ["structure search with the learned potential PET-MAD and D3 (136 atoms): 264 s on 16 vCPUs (AMD EPYC).", "r²SCAN+rVV10 potentials and edges of a bulk crystal in our DFT code (8 atoms): 7 s on 16 vCPUs (Intel Xeon).", "HSE06 band edges of a bulk crystal in our DFT code (8 atoms): 15 s on 16 vCPUs (AMD EPYC).", "r²SCAN+rVV10 relaxation of a slab in our DFT code, 5 runs (64 to 136 atoms): 106 to 1,170 s each on 16 vCPUs (AMD EPYC, Intel Xeon).", "r²SCAN+rVV10 single point of a slab in our DFT code, 2 runs (136 atoms): 325 to 407 s each on 60 vCPUs (AMD EPYC).", "r²SCAN+rVV10 single point of a slab in our DFT code, 3 runs (64 to 72 atoms): 90 to 252 s each on 16 vCPUs (AMD EPYC, Intel Xeon)."]}